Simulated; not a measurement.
{"formula": "CaGa2(SeO3)4", "space_group": "P-1", "property": "effective masses", "method": {"name": "r²SCAN without spin–orbit coupling or phonons, as the bare bands' conductivity masses, averaged over each edge's carriers at 300 K", "program": "The DFT code and BoltzTraP2 26.3.1", "known_error": "We have no test on bands as narrow as its holes', whose masses depend strongly on the functional, and whose real carriers often hop as small polarons, while in our tests the electrons' masses of 12 semiconductors were 8% off HSE06's."}, "notes": ["A carrier's mass is the harmonic mean over directions.", "The distance to the next band is the least at one k-point, among the states within 0.1 eV of the edge.", "Coordinates of k are in the reciprocal axes of the conventional cell.", "The remaining notes are on the crystal's structure and ground state.", "The gap in r²SCAN is typically 20 to 30% too narrow, by our tests."], "caution": "Some of these results are doubtful; see the notes after them.", "structure": {"cell": {"a": 5.108, "b": 6.839, "c": 14.503, "alpha": 85.51, "beta": 88.85, "gamma": 83.54}, "sites": [["Ca", "2i", 0.0748, 0.001, 0.2497], ["Ga", "1a", 0, 0, 0], ["Ga", "1b", 0, 0, 0.5], ["Ga", "2i", 0.4615, 0.4969, 0.2506], ["Se", "2i", 0.0379, 0.4459, 0.8798], ["Se", "2i", 0.0408, 0.5534, 0.6195], ["Se", "2i", 0.4593, 0.1897, 0.5898], ["Se", "2i", 0.4815, 0.1905, 0.0883], ["O", "2i", 0.0055, 0.2823, 0.972], ["O", "2i", 0.0783, 0.7132, 0.5264], ["O", "2i", 0.1041, 0.6597, 0.2084], ["O", "2i", 0.1825, 0.6582, 0.7082], ["O", "2i", 0.1968, 0.0573, 0.6106], ["O", "2i", 0.2145, 0.9339, 0.887], ["O", "2i", 0.2892, 0.4016, 0.3609], ["O", "2i", 0.2937, 0.0005, 0.4125], ["O", "2i", 0.3005, 0.9955, 0.0845], ["O", "2i", 0.3709, 0.4081, 0.8613], ["O", "2i", 0.3815, 0.2466, 0.1982], ["O", "2i", 0.4926, 0.7594, 0.2987]], "relaxed_in": "r²SCAN", "starting_structure": "a guess, made by putting other elements into another crystal's structure, and relaxing or resizing it with learned potentials"}, "values": {"electron_mass_mₑ": 2.6, "electron_masses_by_direction_mₑ": {"at 3° from the normal to the bc plane": 1.2, "at 5° from [011]": 3.5, "at 29° from the normal to the ac plane": 22}, "electron_density_of_states_mass_mₑ": 6.9, "effective_density_of_conduction_states_at_300_K_per_cm3": 4.5e+20, "conduction_bottom_at": "near k = (0.24, 0.35, −0.39)", "distance_to_the_next_conduction_band_eV": 0.01, "hole_mass_mₑ": 9.2, "hole_masses_by_direction_mₑ": {"at 13° from [1−10]": 5.3, "at 19° from [101]": 10, "at 25° from [11−1]": 26}, "hole_density_of_states_mass_mₑ": 12, "effective_density_of_valence_states_at_300_K_per_cm3": 9.9e+20, "valence_top_at": "zone-boundary point k = (0.5, 0, 0.5)", "distance_to_the_next_valence_band_eV": 0.0}, "ground_state": {"method": "r²SCAN", "program": "dft", "energy_above_hull_meV_per_atom": 0, "magnetic_order": "none"}, "notes_on_the_results": {"notes": ["HSE06 puts the valence top at Γ, so the holes' masses may differ from these."]}, "run_times": {"this_property": ["r²SCAN single point with band energies, 6 runs (38 atoms, 24 k-points): from 10 s (bands at 1 k-point) to 1.9 min (bands at 320 k-points) on 16 vCPUs (AMD EPYC), summing to 5.7 min.", "BoltzTraP2, band interpolation and Boltzmann transport (38 atoms, 9 bands, 589 irreducible k-points): 7 s on 4 vCPUs (AMD EPYC).", "Together these used 92 vCPU-minutes."]}}